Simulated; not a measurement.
{"formula": "Ra3SrTe4", "space_group": "Cmmm", "property": "Bader charges", "method": {"name": "r²SCAN+rVV10, with Bader's analysis of the density", "program": "our DFT code", "known_error": "In our tests on over 100 crystals, our DFT code's and VASP's mean charges of an element differed by 0.01 e in the median, and by about 0.3 e at most, in perchlorates, where our DFT code's match a calculation with all the electrons."}, "notes": ["A Bader charge is not an oxidation state: in a salt it's usually smaller, and in an alloy it also counts how the atoms share the space.", "Our own script averages the atoms' charges, and gives any maximum of the density on a bond between two like atoms of a non-metal or metalloid to those atoms.", "The values leave out spin–orbit coupling.", "The remaining notes are on the crystal's structure and ground state.", "Nearly all the compounds of Ra from which the hull is built are copies of like elements' compounds, so a missing competing phase is likelier than usual.", "The gap in r²SCAN+rVV10 is typically 20 to 30% too narrow, by our tests.", "With spin–orbit coupling a gap in r²SCAN+rVV10 is usually too narrow, so it needn't be nearer the real one than the gap without."], "values": {"mean_charges_e": {"Ra": 1.44, "Sr": 1.52, "Te": -1.46}, "mean_basin_volumes_Å3": {"Ra": 34.2, "Sr": 22.3, "Te": 57.7}}, "structure": {"cell": {"a": 10.027, "b": 14.169, "c": 5.008}, "sites": [["Ra", "2a", 0, 0, 0], ["Ra", "4f", 0.25, 0.25, 0.5], ["Sr", "2b", 0.5, 0, 0], ["Te", "4h", 0.2631, 0, 0.5], ["Te", "4i", 0, 0.257, 0]], "relaxed_in": "r²SCAN+rVV10", "starting_structure": "a guess, made by putting other elements into another crystal's structure, with its cell estimated from like compounds, by learned potentials and a fit to DFT's volumes"}, "ground_state": {"method": "r²SCAN+rVV10", "program": "our DFT code", "energy_above_hull_meV_per_atom": 22, "magnetic_order": "none"}, "run_times": {"this_property": ["Our DFT code, r²SCAN+rVV10 single point with Bader charges (8 atoms, 120 k-points): 36 s on 4 vCPUs (Intel Xeon)."]}}